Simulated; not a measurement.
{"formula": "Ba3Ge2P4", "space_group": "C2/c", "property": "band gap", "method": {"name": "HSE06, without phonons or spin–orbit coupling, but for the values that name the coupling", "program": "dft", "known_error": "In our tests on 150 semiconductors to which it gave 1 to 4 eV, HSE06 missed the measured gap by 0.3 eV on average, and was up to about 1 eV too narrow in ionic ones."}, "notes": ["HSE06's band edges were sought on its k-mesh, at points where the ground state's bands lie at or near their edges, and where its own levels pointed to a narrower gap. So a place that symmetry doesn't fix is usually taken from those bands, and is only rough.", "Coordinates of k are in the reciprocal axes of the conventional cell."], "values": {"band_gap_eV": 1.14, "gap_type": "indirect", "valence_top_at": "near k = (0.35, 0, −0.43)", "conduction_bottom_at": "Γ", "least_direct_gap_eV": 1.43, "least_direct_gap_at": "Γ", "band_gap_with_spin_orbit_eV": 1.14}, "structure": {"cell": {"a": 9.5, "b": 17.186, "c": 7.557, "beta": 122.03}, "sites": [["Ba", "4e", 0, 0.0578, 0.25], ["Ba", "4e", 0, 0.5648, 0.25], ["Ba", "4e", 0, 0.8093, 0.25], ["Ge", "8f", 0.154, 0.3203, 0.3452], ["P", "8f", 0.2449, 0.1978, 0.2912], ["P", "8f", 0.2448, 0.4294, 0.2547]], "relaxed_in": "r²SCAN+rVV10", "starting_structure": "a guess, made by putting other elements into another crystal's structure, and relaxing or resizing it with learned potentials"}, "ground_state": {"method": "r²SCAN+rVV10", "program": "dft", "energy_above_hull_meV_per_atom": 5, "band_gap_eV": 0.79, "magnetic_order": "none"}, "notes_on_the_results": {"notes": ["Spin–orbit coupling doesn't change the gap in r²SCAN on this structure, and so is taken not to change HSE06's."]}, "run_times": {"this_property": ["HSE06 single point with band energies (18 atoms, 36 k-points, bands at 8 k-points): 29 s on 32 vCPUs (AMD EPYC).", "r²SCAN single point (18 atoms, 3×3×3 k-mesh): 12 s on 4 vCPUs (AMD EPYC).", "r²SCAN single point (18 atoms, 80 k-points): 10 s on 16 vCPUs (AMD EPYC).", "r²SCAN single point with band energies, 2 runs (18 atoms, 48 k-points): 12 s (bands at 15 k-points) and 28 s (bands at 98 k-points) on 16 vCPUs (AMD EPYC).", "r²SCAN+SOC single point with band energies (18 atoms, 36 k-points, with a search for the band edges over many further k-points): 32 s on 16 vCPUs (AMD EPYC).", "Together these used 38 vCPU-minutes.", "Of these, the runs added for a study of the band edges with spin–orbit coupling (methods run: r²SCAN, r²SCAN+SOC) used 23 vCPU-minutes.", "A calculation may also rest on runs that weren't added for it."]}}